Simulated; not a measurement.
{"material": "Im-3 IrP₃(100) on Pnma SrHfO₃(101)", "family": "junctions of semiconductors and insulators", "design": {"substrate": "SrHfO3", "film": "IrP3", "fit": 1}, "method": "One abrupt interface between two stoichiometric slabs in vacuum, at 0 K, with the film strained to the substrate. Indices are on the axes of each space group's standard setting. Each crystal was relaxed beforehand in r²SCAN+rVV10 in VASP. The learned potential PET-MAD ranked its faces and endings, and with D3 chose the arrangement, and but for magnetic metals and some other magnets set the film's thinning and inner displacements and each slab's far face, which DFT holds as they are. r²SCAN+rVV10 in our DFT code (PAW, 480 eV, dipole correction) relaxed up to 6 Å on each side of the interface, and the same atoms of each slab alone, for up to three pairs of endings. The values are those of the pair with the highest work of separation less the cost of its two cuts, which is the potential's less what the bare slabs gain in DFT. Band edges are those of the unstrained bulk crystals in HSE06, plus any spin–orbit shift from r²SCAN in VASP, lined up by the atoms' potentials in each slab's middle, and followed to the interface along any field there.", "check_against_measurements": {"summary": "The valence offsets were compared with published measurements on 103 pairs, whatever face was measured, and the conduction offsets on 40, many of them derived from measured gaps. They were 0.91 and 0.93 eV off (root mean square). Half of the valence offsets were within 0.38 eV, but 19 missed by over 1 eV, and the worst by 3.9 eV. Sorted afterwards, those with a face that is said to be made neutral by a partly filled plane, or with a warning of a field, did no better than predicting no change, and those with a gap of over 6 eV were about 1.2 eV off. The work and the dipole are unchecked. About a fifth of the library was added after this comparison: most of its magnets, ordered alloys and semimetals, every crystal of over 24 atoms, and those with Pr, Nd or a noble gas.", "properties": {"valence offset": {"bar": "missed, with a mean error in a change of 0.92 eV, against a bar of 0.35 and 1.76 for predicting no change", "least_change_taken_as_resolved": "0.95 eV"}, "conduction offset": {"bar": "missed, with a mean error in a change of 0.70 eV, against a bar of 0.35 and 1.42 for predicting no change", "least_change_taken_as_resolved": "0.95 eV"}}}, "warnings": ["Nothing tests how far the two crystals would react in time, or whether this interface could be grown. Other faces, endings or oxygen contents can give very different values."], "caution": "Some of these results are doubtful; see the notes after them.", "substrate": {"formula": "SrHfO3", "space_group": "Pnma", "lattice_lengths_A": [5.779, 8.146, 5.761], "face": "(101)", "cells_in_the_ending": 1, "outer_planes_before_relaxing": "O₄, Hf₄O₃ at 0.4 Å, O at 0.7 Å, Sr₄O₄ at 2.4 Å", "on_the_relaxed_bare_face": "each element's outermost atom lies at a depth of 0.0 Å for O, 0.4 Å for Hf and 2.1 Å for Sr", "hse06_gap_eV": 5.74, "r2scan_rvv10_gap_without_spin_orbit_coupling_eV": 4.77, "spin_orbit_coupling_included": true, "bare_ionisation_energy_eV": 6.79, "bare_electron_affinity_eV": 1.05}, "film": {"formula": "IrP3", "space_group": "Im-3", "lattice_lengths_A": [8.019, 8.019, 8.019], "face": "(100)", "cells_in_the_ending": 1, "outer_planes_before_relaxing": "P₂, P₄ at 1.1 Å, Ir₄ at 2.0 Å, P₄ at 2.9 Å (the cut goes through a plane of P₄, and leaves it partly filled, with P₂)", "on_the_relaxed_bare_face": "each element's outermost atom lies at a depth of 0.0 Å for P and 1.4 Å for Ir", "note": "The lattice lengths are the unstrained crystal's, and the bare levels the strained film's.", "hse06_gap_eV": 0.7, "r2scan_rvv10_gap_without_spin_orbit_coupling_eV": 0.28, "spin_orbit_coupling_included": true, "bare_ionisation_energy_eV": 4.93, "bare_electron_affinity_eV": 4.23}, "fit": "1 cell of IrP₃(100) on 1 of SrHfO₃(101), with [010] along [010], in 66.5 Å² and 196 atoms; the film is strained by +1.8% and +1.6% in the plane and −0.9% along its normal", "values": {"valence_offset_eV": 3.25, "conduction_offset_eV": -1.8, "work_of_separation_J_per_m2": 1.25, "shortest_distance_across_A": 1.61, "interface_dipole_eV": 1.39, "alignment": "straddling (type I), with the lower conduction edge in IrP₃ and the higher valence edge in IrP₃"}, "standard_errors": {}, "definitions": {"valence_offset_eV": "The film's valence edge less the substrate's.", "conduction_offset_eV": "The film's conduction edge less the substrate's.", "work_of_separation_J_per_m2": "The energy to part the interface into two relaxed slabs, with the film still strained.", "shortest_distance_across_A": "The shortest distance between an atom of the substrate and one of the film.", "interface_dipole_eV": "How far joining raises the film's levels against the substrate's, from where a common vacuum level puts them."}, "search": ["the learned potential PET-MAD, with D3's dispersion, relaxed 32 placings of 2 pairs of endings, and has a work of separation of 1.20 J/m² for this one", "SrHfO₃ ends, before relaxing and in one cell of its face, in O₄, Hf₄O₃ at 0.4 Å, O at 0.7 Å, Sr₄O₄ at 2.4 Å", "IrP₃ ends, before relaxing and in one cell of its face, in P₂, P₄ at 1.1 Å, Ir₄ at 2.0 Å, P₄ at 2.9 Å (the cut goes through a plane of P₄, and leaves it partly filled, with P₂)"], "other_endings": ["in the same DFT with SrHfO₃ ending in Sr₄O₄, O₄ at 1.9 Å, Hf₄O₃ at 2.3 Å, O at 2.5 Å, which ranks 0.04 J/m² behind: valence offset +3.81 eV, conduction offset −1.24 eV, dipole +3.49 eV and work of separation 1.21 J/m², with a bare ionisation energy of 5.25 eV for SrHfO₃ and P–O nearest across (its joined cell's furthest atom, of Sr, moved 1.39 Å; less sure, for states deep in a bare slab's gap, a rearranged joined cell, a rearranged bare slab and the start of a reaction or of mixing)"], "bonding": "shortest distance across 1.61 Å (P–O, the film's atom first); contacts within 1.17 times their covalent radii and 0.7 Å of both atoms' shortest: P–O 3.0 per nm² at 1.61 Å, P–Hf 12.0 per nm² at 3.03–3.28 Å, Ir–Hf 6.0 per nm² at 3.18–3.19 Å", "structure": {"cell_A": [[8.146, 0.0, 0.0], [0.0, 8.16, 0.0], [0.0, 0.0, 57.6]], "symbols": "Sr Sr O O O O Sr Sr O O O O Hf Hf Hf Hf O O O O Sr Sr O O O O Sr Sr O O O O Hf Hf Hf Hf O O O O Sr Sr O O O O Sr Sr O O O O Hf Hf Hf Hf O O O O Sr Sr O O O O Sr Sr O O O O Hf Hf Hf Hf O O O O Sr Sr O O O O Sr Sr O O O O Hf Hf Hf Hf O O O O P P P P P P Ir Ir Ir Ir P P P P P P P P P P P P Ir Ir Ir Ir P P P P P P P P P P P P Ir Ir Ir Ir P P P P P P P P P P P P Ir Ir Ir Ir P P P P P P P P P P P P Ir Ir Ir Ir P P P P P P P P P P P P Ir Ir Ir Ir P P P P P P", "substrate_atoms": 100, "positions_from_the_learned_potential_A": [[2.04, 6.15, 7.22], [2.04, 1.66, 7.2], [4.4, 4.16, 7.14], [3.72, 7.92, 7.12], [0.35, 7.92, 7.12], [7.81, 4.16, 7.14], [6.11, 2.28, 7.31], [6.11, 6.03, 7.34], [6.11, 0.26, 8.78], [3.7, 1.98, 8.96], [0.37, 1.98, 8.97], [2.04, 4.46, 8.98], [8.12, 8.1, 9.12], [0.02, 4.03, 9.14], [4.06, 4.03, 9.14], [4.1, 8.1, 9.12], [6.11, 3.63, 9.4], [4.45, 6.07, 9.36], [7.77, 6.07, 9.36], [2.04, 7.81, 9.45], [2.04, 1.92, 11.1], [2.04, 5.95, 11.16], [4.37, 0.19, 11.21], [7.85, 0.19, 11.21], [3.78, 3.79, 11.22], [0.29, 3.79, 11.22], [6.11, 6.19, 11.31], [6.11, 2.07, 11.35], [6.11, 4.26, 12.92], [3.78, 6.08, 12.99], [0.29, 6.08, 12.99], [2.04, 0.3, 13.03], [0.0, 4.04, 13.25], [0.0, 8.12, 13.25], [4.07, 8.12, 13.25], [4.07, 4.04, 13.25], [6.11, 7.79, 13.47], [4.36, 2.0, 13.51], [7.85, 2.0, 13.51], [2.04, 3.82, 13.59], [2.04, 6.01, 15.17], [2.04, 1.89, 15.21], [4.36, 4.31, 15.29], [7.85, 4.31, 15.29], [3.78, 7.87, 15.29], [0.29, 7.87, 15.29], [6.11, 2.13, 15.37], [6.11, 6.17, 15.41], [6.11, 0.2, 17.0], [3.78, 2.01, 17.07], [0.29, 2.01, 17.07], [2.04, 4.39, 17.11], [0.0, 8.14, 17.33], [0.0, 4.06, 17.33], [4.07, 4.06, 17.33], [4.07, 8.14, 17.33], [6.11, 3.72, 17.55], [4.36, 6.1, 17.59], [7.85, 6.1, 17.59], [2.04, 7.91, 17.67], [2.04, 1.94, 19.25], [2.04, 5.98, 19.29], [4.36, 0.24, 19.37], [7.85, 0.24, 19.37], [3.78, 3.8, 19.37], [0.29, 3.8, 19.37], [6.11, 6.22, 19.45], [6.11, 2.1, 19.49], [6.11, 4.28, 21.12], [3.79, 6.12, 21.1], [0.29, 6.12, 21.1], [2.04, 0.3, 21.28], [0.01, 4.09, 21.41], [8.13, 8.13, 21.41], [4.09, 8.13, 21.41], [4.07, 4.09, 21.41], [6.11, 7.8, 21.56], [4.34, 2.03, 21.68], [7.88, 2.03, 21.68], [2.04, 3.85, 21.67], [2.03, 6.08, 23.39], [2.04, 1.95, 23.23], [4.23, 4.45, 23.46], [4.0, 7.81, 23.47], [0.07, 7.81, 23.47], [7.99, 4.45, 23.46], [6.11, 2.06, 23.49], [6.11, 6.19, 23.63], [6.11, 0.15, 25.25], [3.87, 2.04, 24.86], [0.2, 2.04, 24.86], [2.04, 4.36, 25.14], [0.05, 0.15, 25.45], [0.03, 3.93, 25.42], [4.04, 3.93, 25.43], [4.02, 0.15, 25.46], [6.11, 3.89, 25.37], [4.43, 6.12, 25.8], [7.8, 6.12, 25.79], [2.04, 7.85, 25.3], [5.12, 7.18, 50.48], [7.13, 7.19, 50.48], [2.06, 3.08, 49.16], [2.06, 0.95, 49.21], [7.16, 2.03, 48.86], [5.1, 2.03, 48.86], [0.06, 4.0, 48.38], [4.1, 8.15, 48.49], [0.01, 8.16, 48.5], [4.06, 4.0, 48.38], [0.94, 6.1, 47.71], [3.17, 6.1, 47.71], [6.13, 4.97, 47.72], [6.13, 7.27, 47.67], [0.87, 3.15, 46.5], [3.22, 0.88, 46.52], [0.89, 0.88, 46.52], [3.24, 3.15, 46.5], [6.13, 7.3, 45.42], [6.13, 4.93, 45.45], [3.19, 6.12, 45.37], [0.93, 6.12, 45.37], [4.1, 8.16, 44.54], [0.02, 4.07, 44.54], [4.09, 4.07, 44.54], [0.02, 8.15, 44.54], [5.0, 2.03, 43.73], [7.26, 2.03, 43.73], [2.06, 0.84, 43.67], [2.06, 3.23, 43.67], [4.95, 7.25, 42.56], [7.31, 4.98, 42.56], [4.94, 5.0, 42.56], [7.32, 7.23, 42.56], [2.06, 3.22, 41.44], [2.05, 0.84, 41.44], [7.26, 2.03, 41.38], [5.0, 2.03, 41.38], [0.02, 4.08, 40.57], [4.09, 8.15, 40.57], [0.02, 8.15, 40.57], [4.1, 4.07, 40.57], [0.93, 6.11, 39.75], [3.19, 6.11, 39.75], [6.13, 4.92, 39.7], [6.13, 7.31, 39.69], [0.88, 3.17, 38.58], [3.24, 0.9, 38.58], [0.87, 0.92, 38.58], [3.25, 3.15, 38.58], [6.14, 7.3, 37.46], [6.13, 4.92, 37.46], [3.19, 6.12, 37.41], [0.92, 6.11, 37.41], [4.1, 8.16, 36.59], [0.02, 4.07, 36.59], [4.09, 4.07, 36.59], [0.02, 8.15, 36.59], [5.0, 2.03, 35.78], [7.26, 2.03, 35.78], [2.06, 0.84, 35.72], [2.06, 3.23, 35.72], [4.95, 7.25, 34.61], [7.31, 4.98, 34.6], [4.94, 5.0, 34.61], [7.32, 7.23, 34.6], [2.06, 3.22, 33.49], [2.05, 0.84, 33.49], [7.26, 2.03, 33.43], [5.0, 2.03, 33.43], [0.02, 4.08, 32.62], [4.09, 8.15, 32.62], [0.02, 8.15, 32.62], [4.1, 4.07, 32.62], [0.93, 6.11, 31.87], [3.19, 6.11, 31.88], [6.13, 4.91, 31.8], [6.13, 7.32, 31.8], [0.86, 3.17, 30.59], [3.25, 0.91, 30.6], [0.86, 0.91, 30.6], [3.25, 3.16, 30.59], [6.13, 7.34, 29.62], [6.13, 4.89, 29.62], [3.14, 6.11, 29.56], [0.97, 6.11, 29.55], [4.1, 8.05, 28.64], [0.01, 4.17, 28.63], [4.11, 4.17, 28.64], [0.01, 8.06, 28.64], [5.08, 2.03, 27.94], [7.18, 2.03, 27.93], [2.06, 0.95, 27.87], [2.06, 3.13, 27.82], [7.32, 6.11, 27.35], [4.93, 6.12, 27.35]], "relaxed_positions_A": [[2.04, 6.15, 7.22], [2.04, 1.66, 7.2], [4.4, 4.16, 7.14], [3.72, 7.92, 7.12], [0.35, 7.92, 7.12], [7.81, 4.16, 7.14], [6.11, 2.28, 7.31], [6.11, 6.03, 7.34], [6.11, 0.26, 8.78], [3.7, 1.98, 8.96], [0.37, 1.98, 8.97], [2.04, 4.46, 8.98], [8.12, 8.1, 9.12], [0.02, 4.03, 9.14], [4.06, 4.03, 9.14], [4.1, 8.1, 9.12], [6.11, 3.63, 9.4], [4.45, 6.07, 9.36], [7.77, 6.07, 9.36], [2.04, 7.81, 9.45], [2.04, 1.92, 11.1], [2.04, 5.95, 11.16], [4.37, 0.19, 11.21], [7.85, 0.19, 11.21], [3.78, 3.79, 11.22], [0.29, 3.79, 11.22], [6.11, 6.19, 11.31], [6.11, 2.07, 11.35], [6.11, 4.26, 12.92], [3.78, 6.08, 12.99], [0.29, 6.08, 12.99], [2.04, 0.3, 13.03], [0.0, 4.04, 13.25], [0.0, 8.12, 13.25], [4.07, 8.12, 13.25], [4.07, 4.04, 13.25], [6.11, 7.79, 13.47], [4.36, 2.0, 13.51], [7.85, 2.0, 13.51], [2.04, 3.82, 13.59], [2.04, 6.01, 15.17], [2.04, 1.89, 15.21], [4.36, 4.31, 15.29], [7.85, 4.31, 15.29], [3.78, 7.87, 15.29], [0.29, 7.87, 15.29], [6.11, 2.13, 15.37], [6.11, 6.17, 15.41], [6.11, 0.2, 17.0], [3.78, 2.01, 17.07], [0.29, 2.01, 17.07], [2.04, 4.39, 17.11], [0.0, 8.14, 17.33], [0.0, 4.06, 17.33], [4.07, 4.06, 17.33], [4.07, 8.14, 17.33], [6.11, 3.72, 17.55], [4.36, 6.1, 17.59], [7.85, 6.1, 17.59], [2.04, 7.91, 17.67], [2.04, 1.94, 19.25], [2.04, 5.98, 19.29], [4.36, 0.24, 19.37], [7.85, 0.24, 19.37], [3.78, 3.8, 19.37], [0.29, 3.8, 19.37], [6.11, 6.22, 19.45], [6.11, 2.1, 19.49], [6.11, 4.27, 21.16], [3.82, 6.11, 21.08], [0.26, 6.11, 21.08], [2.04, 0.27, 21.22], [0.02, 4.09, 21.41], [8.14, 8.12, 21.41], [4.08, 8.12, 21.41], [4.06, 4.09, 21.41], [6.11, 7.84, 21.61], [4.32, 2.03, 21.64], [7.9, 2.03, 21.64], [2.04, 3.87, 21.67], [2.04, 6.05, 23.49], [2.04, 1.91, 23.18], [4.21, 4.46, 23.47], [3.92, 7.81, 23.48], [0.16, 7.81, 23.48], [8.01, 4.46, 23.47], [6.11, 2.08, 23.4], [6.11, 6.18, 23.61], [6.11, 0.15, 25.18], [3.9, 2.05, 24.69], [0.18, 2.05, 24.69], [2.04, 4.29, 25.27], [0.01, 0.22, 25.45], [0.01, 3.88, 25.43], [4.07, 3.88, 25.43], [4.06, 0.22, 25.45], [6.11, 3.92, 25.37], [4.39, 6.14, 25.72], [7.84, 6.14, 25.72], [2.04, 8.04, 25.47], [5.1, 7.15, 50.44], [7.12, 7.16, 50.45], [2.04, 3.06, 49.13], [2.04, 0.92, 49.17], [7.14, 2.0, 48.83], [5.09, 2.0, 48.82], [0.04, 3.98, 48.35], [4.08, 8.13, 48.46], [-0.0, 8.13, 48.47], [4.04, 3.98, 48.35], [0.93, 6.07, 47.68], [3.16, 6.07, 47.68], [6.11, 4.94, 47.69], [6.12, 7.25, 47.63], [0.86, 3.13, 46.47], [3.21, 0.86, 46.48], [0.87, 0.86, 46.48], [3.22, 3.13, 46.46], [6.12, 7.27, 45.39], [6.12, 4.91, 45.42], [3.17, 6.09, 45.33], [0.91, 6.09, 45.33], [4.08, 8.13, 44.51], [0.0, 4.05, 44.51], [4.08, 4.05, 44.51], [0.01, 8.13, 44.51], [4.98, 2.01, 43.69], [7.25, 2.0, 43.7], [2.04, 0.82, 43.64], [2.04, 3.2, 43.64], [4.94, 7.23, 42.52], [7.29, 4.95, 42.52], [4.93, 4.98, 42.52], [7.31, 7.2, 42.52], [2.05, 3.2, 41.4], [2.04, 0.82, 41.41], [7.24, 2.01, 41.35], [4.98, 2.01, 41.35], [0.01, 4.05, 40.54], [4.08, 8.13, 40.54], [0.0, 8.13, 40.53], [4.08, 4.05, 40.53], [0.91, 6.09, 39.72], [3.17, 6.08, 39.72], [6.11, 4.9, 39.66], [6.12, 7.28, 39.66], [0.87, 3.15, 38.55], [3.22, 0.87, 38.55], [0.85, 0.9, 38.55], [3.23, 3.12, 38.55], [6.12, 7.28, 37.43], [6.11, 4.9, 37.43], [3.17, 6.09, 37.37], [0.91, 6.09, 37.38], [4.08, 8.13, 36.56], [0.0, 4.05, 36.56], [4.08, 4.05, 36.56], [0.01, 8.13, 36.56], [4.98, 2.01, 35.74], [7.25, 2.0, 35.74], [2.04, 0.82, 35.69], [2.04, 3.2, 35.69], [4.94, 7.23, 34.57], [7.29, 4.95, 34.57], [4.93, 4.98, 34.57], [7.31, 7.2, 34.57], [2.05, 3.2, 33.45], [2.04, 0.82, 33.46], [7.24, 2.01, 33.4], [4.98, 2.01, 33.4], [0.01, 4.05, 32.58], [4.08, 8.13, 32.59], [0.0, 8.13, 32.58], [4.08, 4.05, 32.58], [0.91, 6.09, 31.81], [3.17, 6.09, 31.81], [6.12, 4.9, 31.74], [6.11, 7.28, 31.74], [0.85, 3.14, 30.56], [3.23, 0.88, 30.56], [0.85, 0.89, 30.56], [3.24, 3.14, 30.56], [6.11, 7.3, 29.52], [6.12, 4.88, 29.51], [3.15, 6.08, 29.5], [0.94, 6.08, 29.5], [4.09, 8.04, 28.61], [-0.01, 4.13, 28.6], [4.09, 4.13, 28.6], [-0.01, 8.04, 28.61], [5.02, 2.0, 27.71], [7.21, 2.0, 27.71], [2.04, 0.93, 27.92], [2.04, 3.06, 27.87], [7.36, 6.1, 27.26], [4.87, 6.1, 27.26]], "largest_force_eV_per_A": 0.05}, "notes_on_the_results": {"warnings": ["The slab of IrP₃ carries a field, by which its levels are put 0.23 eV lower at the interface than in its middle. The values are less sure for that.", "Alone, the slab of IrP₃ has states deep in its gap, as a face that isn't fully reconstructed does. Its bare levels, the dipole and the work may therefore be far from a real surface's, and so may the line-up where the crystals hardly bond.", "The joined cell has next to no gap in r²SCAN, so the offsets depend on how the states there are filled.", "The joined cell has rearranged, moving an atom of P in IrP₃ by 1.3 Å, and another search could end elsewhere.", "Alone, the slab of IrP₃ has rearranged, moving an atom of P by 1.3 Å, much as in the joined cell. Its bare levels are that slab's, and the work is measured against it."]}, "run_times": ["structure search with the learned potential PET-MAD and D3 (196 atoms): 688 s on 16 vCPUs (AMD EPYC).", "r²SCAN+rVV10 potentials and edges of a bulk crystal in our DFT code, 2 runs (16 to 20 atoms): 5 to 13 s each on 16 vCPUs (AMD EPYC).", "HSE06 band edges of a bulk crystal in our DFT code (20 atoms): 32 s on 60 vCPUs (AMD EPYC).", "HSE06 band edges of a bulk crystal in our DFT code (16 atoms): 12 s on 16 vCPUs (AMD EPYC).", "r²SCAN+rVV10 relaxation of a slab in our DFT code, 5 runs (96 to 196 atoms): 93 to 615 s each on 16 vCPUs (AMD EPYC, Intel Xeon).", "r²SCAN+rVV10 single point of a slab in our DFT code, 2 runs (196 atoms): 300 to 490 s each on 60 vCPUs (Intel Xeon).", "r²SCAN+rVV10 single point of a slab in our DFT code, 3 runs (96 to 100 atoms): 137 to 236 s each on 16 vCPUs (Intel Xeon)."]}